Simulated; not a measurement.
{"title": "Diffusion of Rh through HfC, as an interstitial", "series": ["Guests in HfC, between the sites", "Rh in conducting carbides, between the sites"], "method": "Plane-wave PAW DFT in our DFT code, in a neutral periodic cell of the ideal crystal, of fixed size, at 0 K, with no zero-point energy or spin–orbit coupling. The learned potential PET-OMat-S 1.0 proposed starting structures, and gives none of the values. r²SCAN relaxed them with quicker settings: a 2×2×2 k-mesh, a smearing of 0.2 eV, coarser grids, larger cores for a host's late metals, and plane waves that fade out around 390 eV. r²SCAN's energies are single points at those structures, on a 5×5×5 mesh (interpolated from a coarser one) with that cutoff at 450 eV and a search for lower electronic and magnetic states, and are extrapolated from a smearing of 0.1 eV to none. PBEsol, RPBE and optB86b-vdW gave single points on the coarse mesh, with spin only where r²SCAN has moments and with those structures stretched to each one's own lattice, and take r²SCAN's correction for the mesh.", "search": "The potential found 11 forms and tried 79 paths between them. r²SCAN then made 19 relaxations, screened the saddles that could matter by single points, and made 14 climbing-image elastic bands, from bent starts. No saddle's vibrations were calculated. The search lets the guest push out a host atom that stays near, but adds no other defect to the ideal crystal. This is diffusion through the perfect lattice, while in a real film grain boundaries are often much faster.", "definitions": "The migration barrier is the highest saddle of the lowest path found on which the guest can travel without end, over the defect's lowest form. The highest saddle over the guest's own element is the solution energy plus the barrier. The guest comes from face-centred cubic Rh. The host's formation energy takes its carbon from diamond. A relaxation volume is by how much the defect would swell a free crystal, and directions are on the conventional cell's three axes.", "known_errors": "Interstitials' barriers in compounds haven't been checked against measurements. In tests, a final mesh 1.6 times as dense moved 9 barriers by 0.01 eV on average (0.4% of their size, and 0.03 eV at most), and 21 vacancies' formation energies by 0.03 eV on average (1.4% of their size, and 0.13 eV at most). Cells of twice the size moved 14 barriers by 0.09 eV on average (3.0% of their size, and 0.39 eV at most), and 12 vacancies' formation energies by 0.07 eV on average (2.3% of their size, and 0.29 eV at most). VASP in our DFT code's place moved 7 barriers by 0.01 eV on average (0.3% of their size, and 0.02 eV at most), and 4 vacancies' formation energies by 0.01 eV on average (0.3% of their size, and 0.02 eV at most). The search can miss a lower path or form. Of 53 routes that a test searched again, twice as hard and with other potentials, 4 ended with a saddle or a resting form over 0.1 eV lower, and 2 with one that much higher, by up to 23% of the barrier. ", "host": {"name": "HfC", "structure": "rock salt", "space_group": "Fm-3m (225)", "r²SCAN lattice constants, Å": [4.641, 4.641, 4.641], "r²SCAN bulk modulus, GPa": 245, "supercell": "128 sites, at least 13.13 Å from their images", "formation energy, eV per atom": {"r²SCAN": -1.14, "PBEsol": -1.0, "RPBE": -0.97, "optB86b-vdW": -1.05}, "r²SCAN mean Bader charges, e": {"Hf": 2.07, "C": -2.07}, "r²SCAN chemical potentials, in eV from the pure elements'": {"Hf-rich (where C vacancies cost nothing)": {"Hf": -0.84, "C": -1.44}, "C-rich": {"Hf": -2.28, "C": 0.0}}}, "values": {"migration barrier, eV": {"r²SCAN": 1.51, "PBEsol": 1.72, "RPBE": 1.54, "optB86b-vdW": 1.56}, "solution energy, eV": {"r²SCAN": 7.43, "PBEsol": 7.24, "RPBE": 7.04, "optB86b-vdW": 7.33}, "highest saddle over the guest's own element, eV": {"r²SCAN": 8.94, "PBEsol": 8.96, "RPBE": 8.58, "optB86b-vdW": 8.89}, "directions": "That barrier is for travel in all three dimensions.", "with the guest never resting on a host atom's site": {"lowest such form over the lowest of all, eV": {"r²SCAN": 0.91, "PBEsol": 1.22, "RPBE": 1.02, "optB86b-vdW": 1.08}, "migration barrier from that form, eV": {"r²SCAN": 0.6, "PBEsol": 0.5, "RPBE": 0.53, "optB86b-vdW": 0.48}}, "agreement": "r²SCAN, PBEsol, RPBE and optB86b-vdW put the migration barrier from 1.51 to 1.72 eV, a spread of 14% of r²SCAN's value."}, "rates": {"about": "Each is log₁₀ of a rate in s⁻¹, as ν exp(−E/kT) with that functional's energy. ν is 2.4 THz, the frequency in a sine-shaped well of the limiting hop's r²SCAN height, length and mass. That leaves out the entropy and the number of equivalent hops, which can add two or more decades, and an error of 0.1 eV is 0.75 decades at 400 °C.", "one interstitial's passages over the highest saddle": {"100 °C": {"r²SCAN": -8.0, "PBEsol": -10.9, "RPBE": -8.5, "optB86b-vdW": -8.7}, "400 °C": {"r²SCAN": 1.1, "PBEsol": -0.5, "RPBE": 0.8, "optB86b-vdW": 0.7}, "800 °C": {"r²SCAN": 5.3, "PBEsol": 4.3, "RPBE": 5.1, "optB86b-vdW": 5.0}}}, "the lowest form, in r²SCAN": {"form": "The guest is on a site of C, 0.13 Å from its centre. An atom of C (2.1 Å from the guest) lies off the sites, 1.54 Å from an atom of C.", "guest's nearest atoms' distances, Å": {"C": [2.08], "Hf": [2.5, 2.5, 2.53, 2.54, 2.56, 2.59]}, "guest's Bader charge, e": -1.11, "guest's Bader volume, Å³": 17.8, "guest's moment, μB": 0.0, "relaxation volume, Å³": 20.7, "atoms around the guest (x y z from it, Å)": "C 1.05 1.45 1.05; Hf -2.50 -0.13 0.04; Hf 0.04 -0.13 -2.50; Hf 2.52 -0.21 0.07; Hf 0.07 -0.21 2.53; Hf -0.21 2.54 -0.22; Hf 0.05 -2.59 0.05; C 0.18 2.13 2.12; C 2.12 2.13 0.18; C -2.29 -0.12 -2.29; C -2.37 2.23 0.01; C 0.01 2.23 -2.37; C 2.36 -0.13 -2.30; C -2.30 -0.13 2.36; C 0.04 -2.45 -2.30; C -2.30 -2.45 0.04; C 2.37 -2.47 0.04; C 0.04 -2.47 2.37; C 2.44 -0.20 2.45"}, "the highest saddle, in r²SCAN": {"on a hop in which": "the guest moves 2.27 Å", "guest's nearest atoms' distances, Å": {"C": [1.95, 1.95], "Hf": [2.15, 2.32]}, "guest's Bader charge, e": -0.36, "guest's Bader volume, Å³": 13.9, "guest's moment, μB": 0.0, "relaxation volume, Å³": 24.3, "atoms around the guest (x y z from it, Å)": "C 1.11 -1.61 0.00; C -1.61 1.11 0.00; Hf 1.52 1.52 0.00; Hf -1.64 -1.64 0.00; C 1.04 1.04 2.27; C 1.04 1.04 -2.27; Hf 1.00 -1.36 -2.29; Hf -1.36 1.00 -2.29; Hf -1.36 1.00 2.29; Hf 1.00 -1.36 2.29; C -1.38 -1.38 -2.31; C -1.38 -1.38 2.32"}, "path": {"about": "Energies here are r²SCAN's with the quicker settings, over form A, which is the lowest with the final ones. These hops can be repeated without end, and each round advances the guest by 2.84 Å along [2 1 1] on average.", "forms": {"A": {"energy, eV": 0.0, "form": "The guest is on a site of C, 0.13 Å from its centre. An atom of C (2.1 Å from the guest) lies off the sites, 1.54 Å from an atom of C."}, "B": {"energy, eV": 0.8, "form": "The guest lies off the sites, 1.46 Å from the nearest."}, "C": {"energy, eV": 0.82, "form": "The guest lies off the sites, 1.39 Å from the nearest. Empty or shared site: Hf (1.4 Å from the guest). An atom of Hf (2.2 Å from the guest) lies off the sites, 2.1 Å from an atom of C."}}, "hops": [{"from": "B", "to": "C", "in which": "the guest moves 2.27 Å", "top, eV": 1.4}, {"from": "C", "to": "B", "in which": "the guest moves 2.27 Å", "top, eV": 1.4}]}, "run_times": ["r²SCAN relaxation of the perfect supercell, in our DFT code (128 atoms): 133 s on 16 vCPUs (AMD EPYC).", "r²SCAN single points at the full cutoff, on the fine mesh with a search for lower electronic states, and on the coarse mesh, in our DFT code (128 atoms): 469 s on 32 vCPUs (AMD EPYC).", "single points in PBEsol, RPBE, optB86b-vdW, in our DFT code (128 atoms): 237 s on 8 vCPUs (AMD EPYC).", "relaxations of a reference crystal or molecule in each functional, in our DFT code, 8 runs (1 to 8 atoms): 5 to 24 s each on 8 vCPUs (AMD EPYC).", "a search for forms and paths with the learned potential PET-OMat-S 1.0, which only proposes structures (129 atoms): 1,068 s on 8 vCPUs (AMD EPYC).", "a stretch of the search for the lowest path, which is many r²SCAN relaxations and elastic bands, in our DFT code (129 atoms): 455 s on one H100.", "r²SCAN single points at the full cutoff, on the fine mesh with a search for lower electronic states, and on the coarse mesh, in our DFT code, 3 runs (129 atoms): 44 to 79 s each on one H100.", "single points in PBEsol, RPBE, optB86b-vdW, in our DFT code (129 atoms): 22 s on one H100."]}